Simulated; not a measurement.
{"formula": "SrZr2F10", "space_group": "C2/c", "property": "effective masses", "method": {"name": "r²SCAN without spin–orbit coupling or phonons, as the bare bands' conductivity masses, averaged over each edge's carriers at 300 K", "program": "The DFT code and BoltzTraP2 26.3.1"}, "notes": ["A carrier's mass is the harmonic mean over directions.", "The distance to the next band is the least at one k-point, among the states within 0.1 eV of the edge.", "A density-of-states mass gives the effective density of states at 300 K, and can lie under the conductivity mass where a band isn't parabolic.", "Values are capped at 50 mₑ. A heavier mass is only rough, and the interpolation's noise can make it far too light.", "The remaining notes are on the crystal's structure and ground state.", "The gap of a halide in r²SCAN is typically 25 to 35% too narrow, by our tests."], "caution": "Some of these results are doubtful; see the notes after them.", "values": {"electron_mass_mₑ": 4.2, "electron_masses_by_direction_mₑ": {"at 7° from a": 2.0, "at 7° from the normal to the ab plane": 4.7, "along b": "over 50"}, "electron_density_of_states_mass_mₑ": 6.1, "effective_density_of_conduction_states_at_300_K_per_cm3": 3.8e+20, "conduction_bottom_at": "Γ", "distance_to_the_next_conduction_band_eV": 0.01, "hole_mass_mₑ": 16, "hole_masses_by_direction_mₑ": {"at 9° from c": 7.3, "along b": 31, "at 9° from the normal to the bc plane": 47}, "hole_density_of_states_mass_mₑ": 12, "effective_density_of_valence_states_at_300_K_per_cm3": 1.1e+21, "valence_top_at": "Γ", "distance_to_the_next_valence_band_eV": 0.0}, "structure": {"cell": {"a": 5.801, "b": 15.696, "c": 8.803, "beta": 106.2}, "sites": [["Sr", "4e", 0, 0.0732, 0.25], ["Zr", "8f", 0.1866, 0.3487, 0.0855], ["F", "4e", 0, 0.3127, 0.25], ["F", "4e", 0, 0.8031, 0.25], ["F", "8f", 0.1325, 0.3634, 0.5693], ["F", "8f", 0.134, 0.2116, 0.0699], ["F", "8f", 0.1906, 0.0595, 0.0293], ["F", "8f", 0.2441, 0.4454, 0.2367]], "relaxed_in": "r²SCAN", "starting_structure": "a guess, made by putting other elements into another crystal's structure, and relaxing or resizing it with learned potentials"}, "ground_state": {"method": "r²SCAN", "program": "dft", "energy_above_hull_meV_per_atom": 26, "magnetic_order": "none"}, "notes_on_the_results": {"notes": ["Electrons, whose edge lies at Γ: 2.01 mₑ at 7° from a, 4.69 at 7° from the normal to the ab plane and 1900 along b, with a harmonic mean of 4.21. Their density-of-states mass, with all bands and valleys, is 6.09 mₑ. At the edge's own wavevector, the next band lies 0.19 eV higher. Among the states within 0.1 eV of the edge, that vertical distance falls to about 0.01 eV."], "on_the_method": {"known_error": "We have no test on bands as narrow as its electrons' and holes', whose masses depend strongly on the functional, and whose real carriers often hop as small polarons."}}, "run_times": {"this_property": ["r²SCAN single point with band energies, 5 runs (26 atoms, 24 k-points): from 10 s (bands at 30 k-points) to 32 s (bands at 320 k-points) on 16 vCPUs (AMD EPYC), summing to 1.9 min.", "r²SCAN single point with band energies (26 atoms, 24 k-points, bands at 1 k-point): 18 s on 4 vCPUs (AMD EPYC).", "BoltzTraP2, band interpolation and Boltzmann transport (26 atoms, 11 bands, 342 irreducible k-points): 8 s on 4 vCPUs (Intel Xeon).", "Together these used 33 vCPU-minutes."]}}